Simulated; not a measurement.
{"material": "P6₃mc InN(10-10) on P2₁/c La₂SiO₅(010)", "family": "junctions of semiconductors and insulators", "design": {"substrate": "La2SiO5", "film": "InN", "fit": 1}, "method": "One abrupt interface between two stoichiometric slabs in vacuum, at 0 K, with the film strained to the substrate. Indices are on the axes of each space group's standard setting. Each crystal was relaxed beforehand in r²SCAN+rVV10 in VASP. The learned potential PET-MAD ranked its faces and endings, and with D3 chose the arrangement, and but for magnetic metals and some other magnets set the film's thinning and inner displacements and each slab's far face, which DFT holds as they are. r²SCAN+rVV10 in our DFT code (PAW, 480 eV, dipole correction) relaxed up to 6 Å on each side of the interface, and the same atoms of each slab alone, for up to three pairs of endings. The values are those of the pair with the highest work of separation less the cost of its two cuts, which is the potential's less what the bare slabs gain in DFT. Band edges are those of the unstrained bulk crystals in HSE06, plus any spin–orbit shift from r²SCAN in VASP, lined up by the atoms' potentials in each slab's middle, and followed to the interface along any field there.", "check_against_measurements": {"summary": "The valence offsets were compared with published measurements on 103 pairs, whatever face was measured, and the conduction offsets on 40, many of them derived from measured gaps. They were 0.91 and 0.93 eV off (root mean square). Half of the valence offsets were within 0.38 eV, but 19 missed by over 1 eV, and the worst by 3.9 eV. Sorted afterwards, those with a face that is said to be made neutral by a partly filled plane, or with a warning of a field, did no better than predicting no change, and those with a gap of over 6 eV were about 1.2 eV off. The work and the dipole are unchecked. About a fifth of the library was added after this comparison: most of its magnets, ordered alloys and semimetals, every crystal of over 24 atoms, and those with Pr, Nd or a noble gas.", "properties": {"valence offset": {"bar": "missed, with a mean error in a change of 0.92 eV, against a bar of 0.35 and 1.76 for predicting no change", "least_change_taken_as_resolved": "0.95 eV"}, "conduction offset": {"bar": "missed, with a mean error in a change of 0.70 eV, against a bar of 0.35 and 1.42 for predicting no change", "least_change_taken_as_resolved": "0.95 eV"}}}, "warnings": ["Only those faces of La₂SiO₅ that have small cells were tried, so it may have one of lower energy.", "Nothing tests how far the two crystals would react in time, or whether this interface could be grown. Other faces, endings or oxygen contents can give very different values."], "caution": "Some of these results are doubtful; see the notes after them.", "substrate": {"formula": "La2SiO5", "space_group": "P2_1/c", "lattice_lengths_A": [9.279, 7.502, 7.012], "face": "(010)", "cells_in_the_ending": 1, "outer_planes_before_relaxing": "O, La₂O₂ at 0.8 Å, SiO at 1.3 Å, O at 1.6 Å", "on_the_relaxed_bare_face": "each element's outermost atom lies at a depth of 0.0 Å for O, 0.9 Å for La and 1.2 Å for Si", "hse06_gap_eV": 6.24, "r2scan_rvv10_gap_without_spin_orbit_coupling_eV": 5.07, "spin_orbit_coupling_included": true, "bare_ionisation_energy_eV": 6.88, "bare_electron_affinity_eV": 0.64}, "film": {"formula": "InN", "space_group": "P6_3mc", "lattice_lengths_A": [3.54, 3.54, 5.723], "face": "(10-10)", "cells_in_the_ending": 1, "outer_planes_before_relaxing": "InN, InN at 1.0 Å", "on_the_relaxed_bare_face": "each element's outermost atom lies at a depth of 0.0 Å for N and 0.3 Å for In", "note": "The lattice lengths are the unstrained crystal's, and the bare levels the strained film's.", "hse06_gap_eV": 0.68, "r2scan_rvv10_gap_without_spin_orbit_coupling_eV": 0.04, "spin_orbit_coupling_included": true, "bare_ionisation_energy_eV": 5.94, "bare_electron_affinity_eV": 5.25}, "fit": "6 cells of InN(10-10) on 2 of La₂SiO₅(010), with [1-210] along [001], in 123.3 Å² and 352 atoms; the film is strained by +4.4% and −2.8% in the plane and −0.4% along its normal", "values": {"valence_offset_eV": 2.07, "conduction_offset_eV": -3.49, "work_of_separation_J_per_m2": 0.91, "shortest_distance_across_A": 2.22, "interface_dipole_eV": 1.13, "alignment": "straddling (type I), with the lower conduction edge in InN and the higher valence edge in InN"}, "standard_errors": {}, "definitions": {"valence_offset_eV": "The film's valence edge less the substrate's.", "conduction_offset_eV": "The film's conduction edge less the substrate's.", "work_of_separation_J_per_m2": "The energy to part the interface into two relaxed slabs, with the film still strained.", "shortest_distance_across_A": "The shortest distance between an atom of the substrate and one of the film.", "interface_dipole_eV": "How far joining raises the film's levels against the substrate's, from where a common vacuum level puts them."}, "search": ["the learned potential PET-MAD, with D3's dispersion, relaxed 32 placings, and has a work of separation of 0.90 J/m² for this one", "La₂SiO₅ ends, before relaxing and in one cell of its face, in O, La₂O₂ at 0.8 Å, SiO at 1.3 Å, O at 1.6 Å", "InN ends, before relaxing and in one cell of its face, in InN, InN at 1.0 Å"], "other_endings": [], "bonding": "shortest distance across 2.22 Å (In–O, the film's atom first); contacts within 1.17 times their covalent radii and 0.7 Å of both atoms' shortest: In–O 4.1 per nm² at 2.22–2.41 Å, N–La 1.6 per nm² at 2.39–2.49 Å, In–La 1.6 per nm² at 3.27–3.60 Å", "structure": {"cell_A": [[7.012, 0.0, 0.0], [1.088, 17.588, 0.0], [0.0, 0.0, 56.0]], "symbols": "O La O O La Si O O O O Si La O O La O O La O O La Si O O O O Si La O O La O O La O O La Si O O O O Si La O O La O O La O O La Si O O O O Si La O O La O O La O O La Si O O O O Si La O O La O O La O O La Si O O O O Si La O O La O O La O O La Si O O O O Si La O O La O O La O O La Si O O O O Si La O O La O O La O O La Si O O O O Si La O O La O O La O O La Si O O O O Si La O O La O In N In N In N In N In N In N In N In N In N In N In N In N In N In N In N In N In N In N In N In N In N In N In N In N In N In N In N In N In N In N In N In N In N In N In N In N In N In N In N In N In N In N In N In N In N In N In N In N In N In N In N In N In N In N In N In N In N In N In N In N In N In N In N In N In N In N In N In N In N In N In N In N In N In N In N In N In N In N In N In N In N In N In N In N In N In N In N In N In N In N In N In N In N In N In N In N", "substrate_atoms": 160, "positions_from_the_learned_potential_A": [[6.73, 3.74, 6.77], [0.92, 5.48, 7.82], [6.83, 1.08, 7.56], [1.03, 7.81, 7.57], [5.91, 8.63, 7.62], [6.63, 2.65, 7.93], [5.76, 6.3, 8.0], [3.27, 5.42, 8.36], [0.81, 3.13, 8.98], [5.29, 2.62, 8.92], [4.55, 6.11, 9.07], [5.16, 0.14, 9.25], [2.8, 0.94, 9.37], [4.35, 7.7, 9.49], [3.1, 3.39, 9.76], [4.91, 5.21, 10.37], [1.33, 5.25, 10.41], [6.54, 3.4, 11.13], [0.95, 7.77, 11.27], [6.35, 1.0, 11.29], [1.57, 0.08, 11.32], [1.12, 6.2, 11.69], [1.72, 2.57, 11.74], [4.19, 3.19, 12.01], [6.88, 5.59, 12.55], [2.35, 6.22, 12.8], [2.91, 2.63, 12.85], [2.44, 8.69, 13.2], [4.71, 7.8, 13.22], [3.11, 1.05, 13.26], [4.55, 5.37, 13.42], [2.68, 3.58, 14.12], [6.18, 3.58, 14.16], [1.04, 5.37, 14.86], [6.62, 1.05, 15.02], [1.2, 7.8, 15.07], [5.95, 8.69, 15.08], [6.42, 2.63, 15.43], [5.85, 6.22, 15.49], [3.38, 5.59, 15.74], [0.67, 3.2, 16.3], [5.21, 2.58, 16.55], [4.64, 6.17, 16.6], [5.11, 0.1, 16.95], [2.85, 0.99, 16.97], [4.44, 7.74, 17.01], [3.01, 3.42, 17.17], [4.88, 5.21, 17.87], [1.37, 5.21, 17.91], [6.52, 3.42, 18.61], [0.94, 7.74, 18.77], [6.35, 0.99, 18.82], [1.61, 0.1, 18.83], [1.13, 6.17, 19.18], [1.7, 2.58, 19.24], [4.18, 3.2, 19.49], [6.87, 5.58, 20.02], [2.35, 6.21, 20.28], [2.92, 2.61, 20.34], [2.46, 8.71, 20.85], [4.7, 7.81, 20.77], [3.11, 1.04, 20.76], [4.52, 5.36, 20.93], [2.69, 3.57, 21.58], [6.15, 3.51, 21.67], [0.99, 5.3, 22.28], [6.67, 1.01, 22.55], [1.23, 7.68, 22.61], [5.95, 8.66, 22.73], [6.44, 2.6, 22.98], [5.76, 6.1, 23.04], [3.23, 5.48, 23.26], [0.78, 3.19, 23.69], [5.16, 2.38, 23.96], [4.47, 6.19, 24.05], [6.3, 17.57, 24.44], [2.98, 0.74, 24.87], [4.26, 7.76, 24.29], [3.06, 3.2, 24.58], [4.59, 5.34, 25.42], [3.77, 12.53, 6.77], [4.97, 14.27, 7.82], [3.87, 9.87, 7.56], [5.08, 16.6, 7.57], [2.95, 17.43, 7.62], [3.67, 11.44, 7.93], [2.8, 15.09, 8.0], [7.32, 14.22, 8.36], [4.86, 11.93, 8.98], [2.33, 11.42, 8.92], [1.59, 14.9, 9.07], [2.2, 8.94, 9.25], [6.85, 9.73, 9.37], [1.39, 16.5, 9.49], [7.15, 12.19, 9.76], [1.95, 14.01, 10.37], [5.38, 14.05, 10.41], [3.57, 12.19, 11.13], [5.0, 16.56, 11.27], [3.38, 9.79, 11.29], [5.62, 8.87, 11.32], [5.17, 15.0, 11.69], [5.77, 11.36, 11.74], [1.23, 11.99, 12.01], [3.92, 14.38, 12.55], [6.4, 15.01, 12.8], [6.96, 11.42, 12.85], [6.49, 17.49, 13.2], [1.75, 16.59, 13.22], [7.16, 9.84, 13.26], [1.58, 14.17, 13.42], [6.73, 12.38, 14.12], [3.22, 12.38, 14.16], [5.09, 14.17, 14.86], [3.66, 9.84, 15.02], [5.25, 16.59, 15.07], [2.99, 17.49, 15.08], [3.46, 11.42, 15.43], [2.89, 15.01, 15.49], [7.42, 14.38, 15.74], [4.72, 12.0, 16.3], [2.25, 11.37, 16.55], [1.68, 14.96, 16.6], [2.15, 8.9, 16.95], [6.9, 9.79, 16.97], [1.48, 16.54, 17.01], [7.06, 12.22, 17.17], [1.92, 14.01, 17.87], [5.42, 14.01, 17.91], [3.55, 12.22, 18.61], [4.99, 16.54, 18.77], [3.39, 9.79, 18.82], [5.66, 8.9, 18.83], [5.18, 14.96, 19.18], [5.75, 11.37, 19.24], [1.22, 12.0, 19.49], [3.94, 14.32, 20.07], [6.38, 15.07, 20.3], [6.97, 11.42, 20.34], [6.51, 17.56, 20.73], [1.77, 16.63, 20.73], [7.15, 9.87, 20.78], [1.56, 14.28, 20.9], [6.74, 12.48, 21.53], [2.73, 12.47, 22.35], [5.01, 14.29, 22.36], [3.74, 10.03, 22.66], [5.26, 16.7, 22.64], [2.97, 17.59, 22.77], [3.63, 11.52, 23.34], [2.87, 15.19, 22.97], [7.35, 14.68, 23.1], [5.02, 12.27, 23.71], [2.79, 11.25, 24.73], [1.63, 15.09, 24.09], [2.17, 8.87, 24.66], [7.35, 10.02, 23.9], [1.48, 16.64, 24.53], [7.54, 12.21, 23.88], [1.74, 13.85, 25.08], [2.79, 2.58, 48.94], [2.99, 6.44, 49.23], [4.74, 5.71, 48.32], [4.54, 3.54, 48.24], [1.04, 2.75, 46.14], [1.23, 6.44, 46.21], [2.98, 5.72, 45.2], [2.8, 3.53, 45.18], [2.79, 2.77, 43.15], [2.99, 6.45, 43.16], [4.73, 5.7, 42.13], [4.56, 3.51, 42.12], [1.04, 2.77, 40.1], [1.23, 6.45, 40.1], [2.97, 5.7, 39.08], [2.81, 3.51, 39.07], [2.79, 2.77, 37.04], [2.99, 6.45, 37.05], [4.73, 5.7, 36.02], [4.56, 3.51, 36.01], [1.04, 2.77, 33.99], [1.23, 6.45, 33.99], [2.97, 5.7, 32.97], [2.81, 3.51, 32.96], [2.81, 2.77, 30.95], [2.97, 6.47, 30.93], [4.75, 5.68, 30.04], [4.57, 3.51, 29.96], [1.06, 2.77, 27.91], [1.21, 6.38, 27.78], [3.1, 5.57, 27.16], [2.83, 3.48, 26.92], [3.15, 8.44, 48.94], [3.35, 12.3, 49.23], [5.1, 11.57, 48.32], [4.9, 9.4, 48.24], [1.4, 8.61, 46.14], [1.6, 12.31, 46.21], [3.34, 11.58, 45.2], [3.16, 9.39, 45.18], [3.16, 8.63, 43.15], [3.35, 12.31, 43.16], [5.09, 11.56, 42.13], [4.92, 9.38, 42.12], [1.4, 8.63, 40.1], [1.6, 12.31, 40.1], [3.34, 11.56, 39.08], [3.17, 9.38, 39.07], [3.16, 8.63, 37.04], [3.35, 12.31, 37.05], [5.09, 11.56, 36.02], [4.92, 9.38, 36.01], [1.4, 8.63, 33.99], [1.6, 12.31, 33.99], [3.34, 11.56, 32.97], [3.17, 9.38, 32.96], [3.17, 8.65, 30.93], [3.33, 12.32, 30.93], [5.05, 11.57, 29.93], [4.92, 9.39, 29.88], [1.39, 8.55, 27.99], [1.56, 12.29, 27.81], [3.28, 11.41, 26.9], [3.11, 9.27, 26.91], [3.51, 14.31, 48.94], [2.62, 0.58, 49.23], [5.46, 17.44, 48.32], [5.27, 15.27, 48.24], [1.76, 14.47, 46.14], [0.87, 0.58, 46.21], [3.7, 17.44, 45.2], [3.53, 15.25, 45.18], [3.52, 14.49, 43.15], [2.62, 0.58, 43.16], [5.45, 17.42, 42.13], [5.28, 15.24, 42.12], [1.77, 14.49, 40.1], [0.87, 0.58, 40.1], [3.7, 17.42, 39.08], [3.53, 15.24, 39.07], [3.52, 14.49, 37.04], [2.62, 0.58, 37.05], [5.45, 17.42, 36.02], [5.28, 15.24, 36.01], [1.77, 14.49, 33.99], [0.87, 0.58, 33.99], [3.7, 17.42, 32.97], [3.53, 15.24, 32.96], [3.48, 14.51, 30.89], [2.64, 0.6, 30.97], [5.42, 17.38, 29.96], [5.27, 15.21, 29.89], [1.75, 14.47, 27.48], [0.99, 0.62, 27.98], [3.69, 17.38, 26.85], [3.56, 15.32, 26.82], [6.29, 2.58, 48.94], [6.49, 6.44, 49.23], [1.23, 5.71, 48.32], [1.04, 3.54, 48.24], [4.54, 2.75, 46.14], [4.74, 6.44, 46.21], [6.48, 5.72, 45.2], [6.31, 3.53, 45.18], [6.3, 2.77, 43.15], [6.49, 6.45, 43.16], [1.22, 5.7, 42.13], [1.05, 3.51, 42.12], [4.55, 2.77, 40.1], [4.74, 6.45, 40.1], [6.48, 5.7, 39.08], [6.31, 3.51, 39.07], [6.3, 2.77, 37.04], [6.49, 6.45, 37.05], [1.22, 5.7, 36.02], [1.05, 3.51, 36.01], [4.55, 2.77, 33.99], [4.74, 6.45, 33.99], [6.48, 5.7, 32.97], [6.31, 3.51, 32.96], [6.32, 2.74, 30.94], [6.52, 6.47, 30.95], [1.22, 5.67, 29.94], [1.07, 3.52, 29.95], [4.61, 2.74, 27.92], [4.79, 6.46, 28.04], [6.38, 5.45, 27.02], [6.35, 3.39, 26.93], [6.65, 8.44, 48.94], [6.85, 12.3, 49.23], [1.59, 11.57, 48.32], [1.4, 9.4, 48.24], [4.91, 8.61, 46.14], [5.1, 12.31, 46.21], [6.84, 11.58, 45.2], [6.67, 9.39, 45.18], [6.66, 8.63, 43.15], [6.86, 12.31, 43.16], [1.58, 11.56, 42.13], [1.42, 9.38, 42.12], [4.91, 8.63, 40.1], [5.1, 12.31, 40.1], [6.84, 11.56, 39.08], [6.67, 9.38, 39.07], [6.66, 8.63, 37.04], [6.86, 12.31, 37.05], [1.58, 11.56, 36.02], [1.42, 9.38, 36.01], [4.91, 8.63, 33.99], [5.1, 12.31, 33.99], [6.84, 11.56, 32.97], [6.67, 9.38, 32.96], [6.64, 8.66, 30.94], [6.83, 12.31, 30.91], [1.58, 11.59, 29.93], [1.41, 9.4, 29.96], [4.92, 8.6, 27.81], [5.02, 12.3, 27.81], [6.78, 11.29, 27.23], [6.74, 9.25, 26.85], [7.02, 14.31, 48.94], [6.13, 0.58, 49.23], [1.95, 17.44, 48.32], [1.76, 15.27, 48.24], [5.27, 14.47, 46.14], [4.38, 0.58, 46.21], [7.21, 17.44, 45.2], [7.03, 15.25, 45.18], [7.02, 14.49, 43.15], [6.13, 0.58, 43.16], [1.95, 17.42, 42.13], [1.78, 15.24, 42.12], [5.27, 14.49, 40.1], [4.38, 0.58, 40.1], [7.21, 17.42, 39.08], [7.04, 15.24, 39.07], [7.02, 14.49, 37.04], [6.13, 0.58, 37.05], [1.95, 17.42, 36.02], [1.78, 15.24, 36.01], [5.27, 14.49, 33.99], [4.38, 0.58, 33.99], [7.21, 17.42, 32.97], [7.04, 15.24, 32.96], [7.03, 14.51, 30.89], [6.14, 0.56, 30.91], [2.02, 17.34, 30.0], [1.76, 15.19, 29.78], [5.22, 14.54, 27.78], [4.36, 0.6, 27.89], [7.31, 17.25, 27.49], [6.93, 15.36, 26.81]], "relaxed_positions_A": [[6.73, 3.74, 6.77], [0.92, 5.48, 7.82], [6.83, 1.08, 7.56], [1.03, 7.81, 7.57], [5.91, 8.63, 7.62], [6.63, 2.65, 7.93], [5.76, 6.3, 8.0], [3.27, 5.42, 8.36], [0.81, 3.13, 8.98], [5.29, 2.62, 8.92], [4.55, 6.11, 9.07], [5.16, 0.14, 9.25], [2.8, 0.94, 9.37], [4.35, 7.7, 9.49], [3.1, 3.39, 9.76], [4.91, 5.21, 10.37], [1.33, 5.25, 10.41], [6.54, 3.4, 11.13], [0.95, 7.77, 11.27], [6.35, 1.0, 11.29], [1.57, 0.08, 11.32], [1.12, 6.2, 11.69], [1.72, 2.57, 11.74], [4.19, 3.19, 12.01], [6.88, 5.59, 12.55], [2.35, 6.22, 12.8], [2.91, 2.63, 12.85], [2.44, 8.69, 13.2], [4.71, 7.8, 13.22], [3.11, 1.05, 13.26], [4.55, 5.37, 13.42], [2.68, 3.58, 14.12], [6.18, 3.58, 14.16], [1.04, 5.37, 14.86], [6.62, 1.05, 15.02], [1.2, 7.8, 15.07], [5.95, 8.69, 15.08], [6.42, 2.63, 15.43], [5.85, 6.22, 15.49], [3.38, 5.59, 15.74], [0.67, 3.2, 16.3], [5.21, 2.58, 16.55], [4.64, 6.17, 16.6], [5.11, 0.1, 16.95], [2.85, 0.99, 16.97], [4.44, 7.74, 17.01], [3.01, 3.42, 17.17], [4.88, 5.21, 17.87], [1.37, 5.21, 17.91], [6.52, 3.42, 18.61], [0.94, 7.74, 18.77], [6.35, 0.99, 18.82], [1.61, 0.1, 18.83], [1.13, 6.17, 19.18], [1.7, 2.58, 19.24], [4.18, 3.2, 19.49], [6.87, 5.58, 20.03], [2.34, 6.21, 20.29], [2.92, 2.61, 20.34], [2.46, 8.71, 20.84], [4.7, 7.82, 20.77], [3.1, 1.04, 20.78], [4.52, 5.35, 20.93], [2.71, 3.58, 21.6], [6.16, 3.51, 21.64], [0.99, 5.29, 22.26], [6.66, 1.01, 22.54], [1.22, 7.67, 22.63], [5.96, 8.64, 22.72], [6.44, 2.6, 22.96], [5.77, 6.07, 23.04], [3.22, 5.48, 23.29], [0.77, 3.18, 23.68], [5.15, 2.4, 23.94], [4.48, 6.17, 24.07], [6.3, 17.59, 24.43], [2.97, 0.75, 24.87], [4.29, 7.75, 24.32], [3.05, 3.19, 24.58], [4.61, 5.33, 25.44], [3.77, 12.53, 6.77], [4.97, 14.27, 7.82], [3.87, 9.87, 7.56], [5.08, 16.6, 7.57], [2.95, 17.43, 7.62], [3.67, 11.44, 7.93], [2.8, 15.09, 8.0], [7.32, 14.22, 8.36], [4.86, 11.93, 8.98], [2.33, 11.42, 8.92], [1.59, 14.9, 9.07], [2.2, 8.94, 9.25], [6.85, 9.73, 9.37], [1.39, 16.5, 9.49], [7.15, 12.19, 9.76], [1.95, 14.01, 10.37], [5.38, 14.05, 10.41], [3.57, 12.19, 11.13], [5.0, 16.56, 11.27], [3.38, 9.79, 11.29], [5.62, 8.87, 11.32], [5.17, 15.0, 11.69], [5.77, 11.36, 11.74], [1.23, 11.99, 12.01], [3.92, 14.38, 12.55], [6.4, 15.01, 12.8], [6.96, 11.42, 12.85], [6.49, 17.49, 13.2], [1.75, 16.59, 13.22], [7.16, 9.84, 13.26], [1.58, 14.17, 13.42], [6.73, 12.38, 14.12], [3.22, 12.38, 14.16], [5.09, 14.17, 14.86], [3.66, 9.84, 15.02], [5.25, 16.59, 15.07], [2.99, 17.49, 15.08], [3.46, 11.42, 15.43], [2.89, 15.01, 15.49], [7.42, 14.38, 15.74], [4.72, 12.0, 16.3], [2.25, 11.37, 16.55], [1.68, 14.96, 16.6], [2.15, 8.9, 16.95], [6.9, 9.79, 16.97], [1.48, 16.54, 17.01], [7.06, 12.22, 17.17], [1.92, 14.01, 17.87], [5.42, 14.01, 17.91], [3.55, 12.22, 18.61], [4.99, 16.54, 18.77], [3.39, 9.79, 18.82], [5.66, 8.9, 18.83], [5.18, 14.96, 19.18], [5.75, 11.37, 19.24], [1.22, 12.0, 19.49], [3.94, 14.3, 20.07], [6.37, 15.07, 20.31], [6.97, 11.42, 20.34], [6.5, 17.55, 20.71], [1.77, 16.64, 20.73], [7.15, 9.87, 20.8], [1.56, 14.28, 20.9], [6.74, 12.49, 21.53], [2.75, 12.47, 22.34], [5.01, 14.28, 22.37], [3.73, 10.01, 22.67], [5.25, 16.7, 22.65], [2.96, 17.57, 22.77], [3.64, 11.51, 23.33], [2.85, 15.18, 22.99], [7.34, 14.68, 23.11], [5.04, 12.25, 23.7], [2.79, 11.25, 24.73], [1.61, 15.08, 24.1], [2.21, 8.87, 24.63], [7.35, 10.01, 23.93], [1.47, 16.63, 24.57], [7.54, 12.19, 23.85], [1.7, 13.84, 25.1], [2.77, 2.57, 48.96], [2.97, 6.43, 49.24], [4.72, 5.7, 48.33], [4.53, 3.53, 48.25], [1.03, 2.74, 46.16], [1.22, 6.44, 46.23], [2.96, 5.71, 45.21], [2.79, 3.52, 45.2], [2.78, 2.76, 43.17], [2.97, 6.44, 43.17], [4.71, 5.69, 42.15], [4.54, 3.51, 42.14], [1.03, 2.76, 40.11], [1.22, 6.44, 40.12], [2.96, 5.69, 39.09], [2.79, 3.51, 39.09], [2.78, 2.76, 37.06], [2.97, 6.44, 37.06], [4.71, 5.69, 36.04], [4.54, 3.51, 36.03], [1.03, 2.76, 34.0], [1.22, 6.44, 34.01], [2.96, 5.69, 32.98], [2.79, 3.51, 32.98], [2.79, 2.76, 30.96], [2.95, 6.46, 30.95], [4.73, 5.67, 30.06], [4.55, 3.51, 29.97], [1.05, 2.76, 27.92], [1.2, 6.38, 27.78], [3.08, 5.57, 27.16], [2.81, 3.49, 26.93], [3.14, 8.44, 48.96], [3.33, 12.29, 49.24], [5.08, 11.57, 48.33], [4.89, 9.4, 48.25], [1.39, 8.6, 46.16], [1.58, 12.3, 46.23], [3.32, 11.57, 45.21], [3.15, 9.38, 45.2], [3.14, 8.62, 43.17], [3.34, 12.3, 43.17], [5.08, 11.55, 42.15], [4.91, 9.37, 42.14], [1.39, 8.62, 40.11], [1.58, 12.3, 40.12], [3.32, 11.55, 39.09], [3.15, 9.37, 39.09], [3.14, 8.62, 37.06], [3.34, 12.3, 37.06], [5.08, 11.55, 36.04], [4.91, 9.37, 36.03], [1.39, 8.62, 34.0], [1.58, 12.3, 34.01], [3.32, 11.55, 32.98], [3.15, 9.37, 32.98], [3.15, 8.64, 30.95], [3.31, 12.31, 30.95], [5.03, 11.56, 29.94], [4.9, 9.39, 29.9], [1.36, 8.56, 28.0], [1.53, 12.29, 27.83], [3.25, 11.41, 26.89], [3.08, 9.27, 26.93], [3.5, 14.3, 48.96], [2.61, 0.57, 49.24], [5.45, 17.43, 48.33], [5.25, 15.26, 48.25], [1.75, 14.47, 46.16], [0.86, 0.57, 46.23], [3.69, 17.43, 45.21], [3.51, 15.25, 45.2], [3.51, 14.49, 43.17], [2.61, 0.58, 43.17], [5.44, 17.42, 42.15], [5.27, 15.23, 42.14], [1.75, 14.49, 40.11], [0.86, 0.58, 40.12], [3.69, 17.42, 39.09], [3.52, 15.23, 39.09], [3.51, 14.49, 37.06], [2.61, 0.58, 37.06], [5.44, 17.42, 36.04], [5.27, 15.23, 36.03], [1.75, 14.49, 34.0], [0.86, 0.58, 34.01], [3.69, 17.42, 32.98], [3.52, 15.23, 32.98], [3.46, 14.5, 30.9], [2.63, 0.59, 30.98], [5.4, 17.37, 29.97], [5.25, 15.21, 29.92], [1.73, 14.45, 27.43], [0.98, 0.61, 27.99], [3.68, 17.38, 26.83], [3.55, 15.31, 26.8], [6.28, 2.57, 48.96], [6.48, 6.43, 49.24], [1.22, 5.7, 48.33], [1.02, 3.53, 48.25], [4.53, 2.74, 46.16], [4.72, 6.44, 46.23], [6.47, 5.71, 45.21], [6.29, 3.52, 45.2], [6.29, 2.76, 43.17], [6.48, 6.44, 43.17], [1.21, 5.69, 42.15], [1.04, 3.51, 42.14], [4.53, 2.76, 40.11], [4.73, 6.44, 40.12], [6.47, 5.69, 39.09], [6.3, 3.51, 39.09], [6.29, 2.76, 37.06], [6.48, 6.44, 37.06], [1.21, 5.69, 36.04], [1.04, 3.51, 36.03], [4.53, 2.76, 34.0], [4.73, 6.44, 34.01], [6.47, 5.69, 32.98], [6.3, 3.51, 32.98], [6.31, 2.73, 30.95], [6.51, 6.47, 30.97], [1.2, 5.67, 29.94], [1.06, 3.52, 29.97], [4.58, 2.73, 27.93], [4.77, 6.45, 28.07], [6.35, 5.45, 27.03], [6.33, 3.39, 26.97], [6.64, 8.44, 48.96], [6.84, 12.29, 49.24], [1.58, 11.57, 48.33], [1.38, 9.4, 48.25], [4.89, 8.6, 46.16], [5.09, 12.3, 46.23], [6.83, 11.57, 45.21], [6.66, 9.38, 45.2], [6.65, 8.62, 43.17], [6.84, 12.3, 43.17], [1.57, 11.55, 42.15], [1.4, 9.37, 42.14], [4.9, 8.62, 40.11], [5.09, 12.3, 40.12], [6.83, 11.55, 39.09], [6.66, 9.37, 39.09], [6.65, 8.62, 37.06], [6.84, 12.3, 37.06], [1.57, 11.55, 36.04], [1.4, 9.37, 36.03], [4.9, 8.62, 34.0], [5.09, 12.3, 34.01], [6.83, 11.55, 32.98], [6.66, 9.37, 32.98], [6.62, 8.65, 30.95], [6.81, 12.31, 30.93], [1.56, 11.59, 29.93], [1.39, 9.4, 29.98], [4.88, 8.59, 27.83], [4.99, 12.3, 27.82], [6.76, 11.28, 27.24], [6.69, 9.25, 26.89], [7.0, 14.3, 48.96], [6.12, 0.57, 49.24], [1.94, 17.43, 48.33], [1.75, 15.26, 48.25], [5.26, 14.47, 46.16], [4.36, 0.57, 46.23], [7.19, 17.43, 45.21], [7.02, 15.25, 45.2], [7.01, 14.49, 43.17], [6.12, 0.58, 43.17], [1.93, 17.42, 42.15], [1.76, 15.23, 42.14], [5.26, 14.49, 40.11], [4.36, 0.58, 40.12], [7.19, 17.42, 39.09], [7.02, 15.23, 39.09], [7.01, 14.49, 37.06], [6.12, 0.58, 37.06], [1.93, 17.42, 36.04], [1.76, 15.23, 36.03], [5.26, 14.49, 34.0], [4.36, 0.58, 34.01], [7.19, 17.42, 32.98], [7.02, 15.23, 32.98], [7.02, 14.5, 30.9], [6.13, 0.55, 30.93], [2.01, 17.33, 30.01], [1.74, 15.19, 29.79], [5.19, 14.53, 27.8], [4.35, 0.59, 27.9], [7.3, 17.23, 27.52], [6.89, 15.35, 26.82]], "largest_force_eV_per_A": 0.014}, "notes_on_the_results": {"warnings": ["r²SCAN all but closes InN's gap, so its edges are less sure."]}, "run_times": ["structure search with the learned potential PET-MAD and D3 (352 atoms): 1,323 s on 16 vCPUs (AMD EPYC).", "r²SCAN+rVV10 potentials and edges of a bulk crystal in our DFT code, 2 runs (4 to 32 atoms): 4 to 19 s each on 16 vCPUs (AMD EPYC, Intel Xeon).", "HSE06 band edges of a bulk crystal in our DFT code (32 atoms): 12 s on 60 vCPUs (AMD EPYC).", "HSE06 band edges of a bulk crystal in our DFT code (4 atoms): 6 s on 16 vCPUs (AMD EPYC).", "r²SCAN+rVV10 relaxation of a slab in our DFT code, 3 runs (160 to 352 atoms): 177 to 1,936 s each on 16 vCPUs (AMD EPYC).", "r²SCAN+rVV10 single point of a slab in our DFT code (352 atoms): 332 s on 60 vCPUs (AMD EPYC).", "r²SCAN+rVV10 single point of a slab in our DFT code, 2 runs (160 to 192 atoms): 154 to 176 s each on 16 vCPUs (AMD EPYC)."]}